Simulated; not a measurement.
{"formula": "Sc2HfIr9", "space_group": "P4/mmm", "property": "plasma frequency and Fermi velocity", "method": {"name": "r²SCAN", "program": "The DFT code and BoltzTraP2 26.3.1", "known_error": "In our tests on 28 metals, its plasma frequencies missed the measured ones by 13% in the median and were mostly too high, most of all in the magnets Fe and FeSn, at 1.7 and 2.6 times the measured."}, "notes": ["The sums over the Fermi surface are at 300 K, without spin–orbit coupling. The plasma frequency is Drude's, unscreened. All electrons are taken to have one mean free path λ, which isn't calculated. Correlations that make electrons heavier are left out."], "caution": "Some of these results are doubtful; see the notes after them.", "structure": {"cell": {"a": 3.93, "c": 11.758}, "sites": [["Sc", "2g", 0, 0, 0.3339], ["Hf", "1a", 0, 0, 0], ["Ir", "1c", 0.5, 0.5, 0], ["Ir", "2e", 0, 0.5, 0.5], ["Ir", "2h", 0.5, 0.5, 0.3339], ["Ir", "4i", 0, 0.5, 0.1671]], "relaxed_in": "r²SCAN", "starting_structure": "a guess, made by putting other elements into another crystal's structure, and relaxing or resizing it with learned potentials"}, "values": {"plasma_frequency_eV": 5.72, "rms_fermi_velocity_1e5_m_per_s": 4.19, "resistivity_times_mean_free_path_1e-16_ohm_m2": 7.22, "lowest_plasma_frequency_eV": 5.47, "highest_plasma_frequency_eV": 5.84, "resistivity_times_mean_free_path_along_best_axis_1e-16_ohm_m2": 6.91, "resistivity_times_mean_free_path_along_worst_axis_1e-16_ohm_m2": 7.92}, "ground_state": {"method": "r²SCAN", "program": "dft", "energy_above_hull_meV_per_atom": 11, "magnetic_order": "none"}, "notes_on_the_results": {"notes": ["The plasma frequency is 5.84 eV in the ab plane and 5.47 along c, with a root mean square of 5.72. On their own k-mesh, these sums have 1.08 states per eV and atom at the Fermi level.", "The resistivity times λ is 6.91 × 10⁻¹⁶ Ω m² in the ab plane and 7.92 along c, with a harmonic mean of 7.22.", "A check of the slopes at some points suggests that the interpolation makes the plasma frequency about 3% too high."]}, "run_times": {"this_property": ["r²SCAN single point with band energies (12 atoms, 256 k-points, bands at 56 k-points): 24 s on 4 vCPUs (AMD EPYC).", "r²SCAN single point with band energies, 32 runs (12 atoms, 256 k-points): from 11 s (bands at 126 k-points) to 37 s (bands at 888 k-points) on 16 vCPUs (AMD EPYC), summing to 14 min.", "BoltzTraP2, band interpolation and Boltzmann transport, 5 runs (12 atoms, 15 bands): from 5 s (56 irreducible k-points) to 31 s (1,800 irreducible k-points) on 4 vCPUs (AMD EPYC), summing to 61 s.", "BoltzTraP2, band interpolation and Boltzmann transport, 2 runs (12 atoms, 15 bands): 2.2 min (5,000 irreducible k-points) and 14 min (13,311 irreducible k-points) on 32 vCPUs (AMD EPYC).", "Together these used 13 vCPU-hours."]}}